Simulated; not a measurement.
{"formula": "AgIn3Se5", "space_group": "P1", "property": "Seebeck coefficient against doping and temperature", "of": {"carriers": "holes"}, "method": {"name": "Boltzmann equation at a constant relaxation time, on r²SCAN's bands with spin–orbit coupling and without rVV10", "program": "The DFT code and BoltzTraP2 26.3.1", "known_error": "In our tests on 18 doped crystals with gaps under 1 eV in r²SCAN, it missed 76 measured coefficients by 24 μV/K in the median, and nine in ten by under 100."}, "notes": ["BoltzTraP2 interpolated the bands from 317 k-points that symmetry leaves distinct, and misses further points near the edges by about 2 meV.", "Each mass is that of one parabolic band with as many holes and the same conductivity or Seebeck coefficient. Those are of the holes alone, and count the undoped crystal's own among them.", "The values without an axis are for grains of all orientations side by side. In so low a symmetry the axes are the conductivity's principal ones, which are found anew at each doping and temperature.", "While one sign of carrier conducts, the coefficient depends on how the relaxation time changes with energy, and not on its length. The second set of values has scattering in proportion to the density of states, which in doped crystals missed measurements by more, nearly always falling short, and sometimes had the wrong sign.", "Doping only moves the Fermi level in the static crystal's bands, which is crude at 10²¹ per cm³. Phonon drag and polarons are left out, and whether the crystal can be so doped or so heated isn't calculated.", "The remaining notes are on the crystal's structure and ground state.", "r²SCAN+rVV10 puts Cu's and Ag's filled d levels too high, so such a compound's gap is typically 0.6 to 1.1 eV too narrow, and can close."], "caution": "Some of these results are doubtful; see the notes after them.", "values": {"net_doping_per_cm3": [1e+18, 1e+19, 1e+20, 1e+21], "seebeck_coefficient_microvolt_per_K": {"300 K": [468, 280, 143, 59], "600 K": [624, 428, 247, 106], "900 K": [479, 501, 311, 141]}, "seebeck_coefficient_with_scattering_by_density_of_states_microvolt_per_K": {"300 K": [361, 174, 47, 6], "600 K": [492, 302, 128, 25], "900 K": [-447, 316, 196, 54]}, "seebeck_coefficient_by_axis_microvolt_per_K": {"best conducting": {"300 K": [453, 264, 127, 62], "600 K": [609, 413, 236, 111], "900 K": [543, 496, 307, 144]}, "second": {"300 K": [489, 303, 162, 56], "600 K": [639, 443, 258, 99], "900 K": [471, 503, 312, 133]}, "third": {"300 K": [511, 322, 171, 58], "600 K": [652, 456, 267, 106], "900 K": [308, 514, 326, 149]}}, "conductivity_over_relaxation_time_1e18_per_ohm_m_s": {"300 K": [0.042, 0.4, 3.1, 23], "600 K": [0.029, 0.28, 2.6, 20], "900 K": [0.026, 0.22, 2.1, 17]}, "conductivity_over_relaxation_time_by_axis_1e18_per_ohm_m_s": {"best conducting": {"300 K": [0.081, 0.76, 5.4, 33], "600 K": [0.048, 0.47, 4.2, 30], "900 K": [0.04, 0.34, 3.3, 26]}, "second": {"300 K": [0.033, 0.32, 2.9, 24], "600 K": [0.027, 0.27, 2.6, 20], "900 K": [0.026, 0.21, 2.1, 16]}, "third": {"300 K": [0.012, 0.12, 1.2, 10], "600 K": [0.011, 0.11, 1.1, 8.8], "900 K": [0.013, 0.093, 0.9, 7.5]}}, "undoped_seebeck_coefficient_microvolt_per_K": {"600 K": -541, "900 K": -377}, "undoped_seebeck_coefficient_with_scattering_by_density_of_states_microvolt_per_K": {"600 K": -714, "900 K": -464}, "undoped_seebeck_coefficient_by_axis_microvolt_per_K": {"best conducting": {"600 K": -428, "900 K": -313}, "second": {"600 K": -560, "900 K": -385}, "third": {"600 K": -668, "900 K": -451}}, "undoped_conductivity_over_relaxation_time_1e18_per_ohm_m_s": {"600 K": 0.00093, "900 K": 0.03}, "undoped_conductivity_over_relaxation_time_by_axis_1e18_per_ohm_m_s": {"best conducting": {"600 K": 0.0011, "900 K": 0.033}, "second": {"600 K": 0.00096, "900 K": 0.031}, "third": {"600 K": 0.00078, "900 K": 0.026}}, "undoped_carriers_of_each_sign_per_cm3": {"600 K": 4300000000000000.0, "900 K": 1.6e+17}, "fermi_level_below_the_valence_band_top_eV": {"300 K": [-0.07, -0.01, 0.07, 0.23], "600 K": [-0.23, -0.11, 0.02, 0.2], "900 K": [-0.42, -0.24, -0.06, 0.16]}, "conductivity_mass_in_electron_masses": {"300 K": [0.67, 0.71, 0.9, 1.2], "600 K": [0.98, 0.99, 1.1, 1.4], "900 K": [1.3, 1.3, 1.4, 1.7]}, "seebeck_mass_in_electron_masses": {"300 K": [0.82, 0.87, 1.2, 2.0], "600 K": [1.4, 1.4, 1.5, 1.9], "900 K": [1.7, 1.7, 1.7, 1.9]}, "highest_power_factor_over_relaxation_time_1e10_W_per_m_K2_s": {"300 K": 9.0, "600 K": 24, "900 K": 34}, "doping_at_that_power_factor_per_cm3": {"300 K": 5e+20, "600 K": 6e+20, "900 K": 7e+20}, "seebeck_coefficient_at_that_power_factor_microvolt_per_K": {"300 K": 83, "600 K": 136, "900 K": 165}, "with_a_coefficient_of_at_least_100_microvolt_per_K": {"highest_power_factor_over_relaxation_time_1e10_W_per_m_K2_s": {"300 K": 8.6}, "doping_at_that_power_factor_per_cm3": {"300 K": 3e+20}, "seebeck_coefficient_at_that_power_factor_microvolt_per_K": {"300 K": 100}}, "gap_of_these_bands_eV": 0.85}, "structure": {"cell": {"a": 5.833, "b": 7.163, "c": 7.208, "alpha": 80.8, "beta": 66.04, "gamma": 66.03}, "sites": [["Ag", "1a", 0, 0, 0], ["In", "1a", 0.3984, 0.7922, 0.3633], ["In", "1a", 0.5587, 0.1981, 0.5701], ["In", "1a", 0.7773, 0.5779, 0.789], ["Se", "1a", 0.1489, 0.3124, 0.9047], ["Se", "1a", 0.324, 0.6545, 0.0926], ["Se", "1a", 0.4916, 0.1216, 0.2652], ["Se", "1a", 0.7741, 0.4806, 0.4541], ["Se", "1a", 0.9285, 0.8963, 0.6819]], "relaxed_in": "r²SCAN+rVV10", "starting_structure": "a guess, made by putting other elements into another crystal's structure, and relaxing or resizing it with learned potentials"}, "ground_state": {"method": "r²SCAN+rVV10", "program": "dft", "energy_above_hull_meV_per_atom": 1, "magnetic_order": "none"}, "notes_on_the_results": {"notes": ["The undoped crystal's own electrons and holes change the coefficient by 10 μV/K or more up to 10¹⁸ per cm³ at 900 K, and the second set's often at heavier doping and lower temperature too. Those values hang on the gap, and on giving electrons and holes the same relaxation time. r²SCAN usually makes a gap too narrow. HSE06 gives these bands a gap of 1.28 eV.", "The bands have a gap of 0.85 eV, against a gap of 0.91 eV without spin–orbit coupling.", "Within 0.3 eV of their top, the valence bands have maxima at Γ (one valley) and at Γ (one valley, 0.11 eV lower).", "The undoped values hang on the gap, and the coefficient above all on the assumption that electrons and holes have the same relaxation time. At 600 K they hold only for a perfect crystal, since a real one's defects can outnumber so few carriers. At 300 K the gap is too wide for the sums to give them.", "The highest power factor is sought among the dopings of 10¹⁷ to 10²¹ per cm³ that give the coefficient the carriers' own sign, and leave the Fermi level within 0.5 eV of the gap. At 300 K its coefficient is under 100 μV/K in size, so the carriers' own conduction of heat would leave a poor thermoelectric."]}, "run_times": {"this_property": ["r²SCAN single point (9 atoms, 48 k-points): 26 s on 4 vCPUs (AMD EPYC).", "r²SCAN single point (9 atoms, 210 k-points): 21 s on 16 vCPUs (AMD EPYC).", "r²SCAN single point with band energies (9 atoms, 120 k-points, bands at 301 k-points): 38 s on 16 vCPUs (AMD EPYC).", "r²SCAN single point with band energies (9 atoms, 120 k-points, bands at 7 k-points): 48 s on 4 vCPUs (AMD EPYC).", "r²SCAN+SOC single point with band energies, 3 runs (9 atoms, 80 k-points): from 77 s (bands at 79 k-points) to 2.6 min (bands at 106 k-points) on 16 vCPUs (Intel Xeon), summing to 5.6 min.", "BoltzTraP2, band interpolation and Boltzmann transport (9 atoms, 10 bands, 317 irreducible k-points): 5 s on 4 vCPUs (AMD EPYC).", "BoltzTraP2, band interpolation and search for valleys (9 atoms, 10 bands, 317 irreducible k-points): 4 s on 4 vCPUs (AMD EPYC).", "Together these used 1.8 vCPU-hours."]}}